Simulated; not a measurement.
{"series": "Ordered monolayers: R–PO(OH)₂ → RPO₃H* + ½ H₂; bare Cu(100); 3.16 molecules per nm²", "what_changes": "the tail", "about": "These values are gathered from the members' own records, and the series may have further members that aren't given here. A pair of members is compared in the methods that have both. The methods disagree on it if two put it in opposite orders, each by more than any stated margin, and it's otherwise too close to tell if one is within that margin. Signs are counted likewise. A percentage is null where the mean size is within the margin. Agreement between methods doesn't show that they're right.", "quantities": [{"quantity": "the energy of the equation, per molecule, in eV", "methods_and_checks": ["Plane-wave PAW DFT in VASP 6.6.1, at 0 K with no vibrations. rev-vdW-DF2 relaxed the structures, and r²SCAN+rVV10, optB88-vdW and BEEF-vdW are single points on those. These calculations missed our marks against measured monolayers, as their changes of work function are off by 69 to 87%, mostly too negative, and their energies are unchecked. A second, harder search of 55 random layers found a packing over 0.1 eV lower for 3 of them, by up to 0.3 eV (16%). It moved their changes of work function, which depend strongly on the packing, by about 0.14 eV (12%) on average, and by up to 1.6 eV."], "members": [{"member": "R = 1H,1H,2H,2H-perfluorohexyl", "rev-vdW-DF2": -1.86, "r²SCAN+rVV10": -2.32, "optB88-vdW": -2.24, "BEEF-vdW": -1.56}, {"member": "R = pentafluorophenyl", "rev-vdW-DF2": -1.95, "r²SCAN+rVV10": -2.35, "optB88-vdW": -2.25, "BEEF-vdW": -1.52}, {"member": "R = 1H,1H,2H,2H-perfluorodecyl", "rev-vdW-DF2": -2.07, "r²SCAN+rVV10": -2.62, "optB88-vdW": -2.74, "BEEF-vdW": -1.92}, {"member": "R = 12,12,12-trifluorododecyl", "rev-vdW-DF2": -2.48, "r²SCAN+rVV10": -2.84, "optB88-vdW": -3.04, "BEEF-vdW": -2.05}], "agreement": {"margin": 0.1, "all methods": {"on_each_member's_sign": {"agree": 4, "disagree": 0}, "on_each_pair's_order": {"agree": 5, "disagree": 0, "too_close_to_tell": 1}}, "r²SCAN+rVV10 against rev-vdW-DF2": {"on_each_member's_sign": {"agree": 4, "disagree": 0}, "on_each_pair's_order": {"agree": 5, "disagree": 0, "too_close_to_tell": 1}, "mean_difference": -0.443, "mean_absolute_difference_as_percent_of_the_mean_size": 21.2, "mean_absolute_difference_in_changes_between_members_as_percent_of_their_mean_size": 31.8}, "optB88-vdW against rev-vdW-DF2": {"on_each_member's_sign": {"agree": 4, "disagree": 0}, "on_each_pair's_order": {"agree": 5, "disagree": 0, "too_close_to_tell": 1}, "mean_difference": -0.478, "mean_absolute_difference_as_percent_of_the_mean_size": 22.8, "mean_absolute_difference_in_changes_between_members_as_percent_of_their_mean_size": 65.2}, "BEEF-vdW against rev-vdW-DF2": {"on_each_member's_sign": {"agree": 4, "disagree": 0}, "on_each_pair's_order": {"agree": 5, "disagree": 0, "too_close_to_tell": 1}, "mean_difference": 0.328, "mean_absolute_difference_as_percent_of_the_mean_size": 15.7, "mean_absolute_difference_in_changes_between_members_as_percent_of_their_mean_size": 49.0}}}, {"quantity": "the change of work function, in eV", "methods_and_checks": ["Plane-wave PAW DFT in VASP 6.6.1, at 0 K with no vibrations. rev-vdW-DF2 relaxed the structures, and r²SCAN+rVV10, optB88-vdW and BEEF-vdW are single points on those. These calculations missed our marks against measured monolayers, as their changes of work function are off by 69 to 87%, mostly too negative, and their energies are unchecked. A second, harder search of 55 random layers found a packing over 0.1 eV lower for 3 of them, by up to 0.3 eV (16%). It moved their changes of work function, which depend strongly on the packing, by about 0.14 eV (12%) on average, and by up to 1.6 eV."], "members": [{"member": "R = 1H,1H,2H,2H-perfluorohexyl", "rev-vdW-DF2": -0.38, "r²SCAN+rVV10": -0.42, "optB88-vdW": -0.38, "BEEF-vdW": -0.22}, {"member": "R = pentafluorophenyl", "rev-vdW-DF2": -0.07, "r²SCAN+rVV10": -0.14, "optB88-vdW": -0.03, "BEEF-vdW": 0.13}, {"member": "R = 1H,1H,2H,2H-perfluorodecyl", "rev-vdW-DF2": 0.26, "r²SCAN+rVV10": 0.24, "optB88-vdW": 0.28, "BEEF-vdW": 0.43}, {"member": "R = 12,12,12-trifluorododecyl", "rev-vdW-DF2": -0.52, "r²SCAN+rVV10": -0.55, "optB88-vdW": -0.51, "BEEF-vdW": -0.37}], "agreement": {"margin": 0.3, "all methods": {"on_each_member's_sign": {"agree": 1, "disagree": 0, "too_close_to_tell": 3}, "on_each_pair's_order": {"agree": 3, "disagree": 0, "too_close_to_tell": 3}}, "r²SCAN+rVV10 against rev-vdW-DF2": {"on_each_member's_sign": {"agree": 2, "disagree": 0, "too_close_to_tell": 2}, "on_each_pair's_order": {"agree": 4, "disagree": 0, "too_close_to_tell": 2}, "mean_difference": -0.04, "mean_absolute_difference_as_percent_of_the_mean_size": 13.0, "mean_absolute_difference_in_changes_between_members_as_percent_of_their_mean_size": 6.0}, "optB88-vdW against rev-vdW-DF2": {"on_each_member's_sign": {"agree": 2, "disagree": 0, "too_close_to_tell": 2}, "on_each_pair's_order": {"agree": 5, "disagree": 0, "too_close_to_tell": 1}, "mean_difference": 0.0175, "mean_absolute_difference_as_percent_of_the_mean_size": 5.7, "mean_absolute_difference_in_changes_between_members_as_percent_of_their_mean_size": 4.9}, "BEEF-vdW against rev-vdW-DF2": {"on_each_member's_sign": {"agree": 1, "disagree": 0, "too_close_to_tell": 3}, "on_each_pair's_order": {"agree": 4, "disagree": 0, "too_close_to_tell": 2}, "mean_difference": 0.17, "mean_absolute_difference_as_percent_of_the_mean_size": 55.3, "mean_absolute_difference_in_changes_between_members_as_percent_of_their_mean_size": 6.0}}}]}